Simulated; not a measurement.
{"formula": "Sc3Pd4In4", "space_group": "Immm", "property": "orbital make-up of the electronic states", "method": {"name": "r²SCAN, with Löwdin's projections of the states", "program": "our DFT code", "known_error": "In our tests on 61 crystals, our DFT code and VASP agreed within 0.05 eV on a centre and 1 point on a share nine times in ten, but another choice of orbitals often changes a share by 10 to 60% of itself, and typically moves a centre by 0.1 eV, or by 0.3 for an early metal's d and 0.7 for a metal's p."}, "notes": ["Our DFT code projects the states on free atoms' orbitals, made orthogonal by Löwdin's method, and our own script averages over energy, so counts and shares are approximate.", "A shell's centre is the mean energy of the middle 80% of its filled states, over all its element's atoms, and its marks are the means around their 10% and 90% points. Its count includes its share of the bonds, so a formally empty shell has one too.", "Energies are from the Fermi level, and states are counted down to −12 eV, or −17 for Sc 3d, In 5s and In 5p. A shell may have gaps between its marks, so its centre is a mean and needn't be a level. Weight in a distant band can pull a mark far out, and the centre too.", "Densities of states are of both spins, and are converged to about 5%, except beside narrow peaks and in dips. Those at the Fermi level are averaged over about 0.1 eV, so beside a steep edge they take in its tail.", "The rest of the states lies in shells that aren't named, such as most elements' outer s, or in no orbital, as between the atoms. Most metals' empty p shells aren't projected on, so their neighbours' counts and shares take in part of that weight.", "The d shell of Sc is wide enough to take in part of the neighbours' states, so its weight in the filled states and at the Fermi level can be too high.", "These states are calculated without spin–orbit coupling, which would split In 5p."], "caution": "The crystal's structure or ground state is in some doubt; see the notes after the results.", "values": {"filled_shells": {"Sc 3d": {"electrons_per_atom": 1.7, "centre_eV": -2.09, "lower_mark_eV": -4.7, "upper_mark_eV": -0.3}, "Pd 4d": {"electrons_per_atom": 9.3, "centre_eV": -3.48, "lower_mark_eV": -4.5, "upper_mark_eV": -2.4}, "In 5s": {"electrons_per_atom": 1.2, "centre_eV": -5.85, "lower_mark_eV": -8.3, "upper_mark_eV": -1.6}, "In 5p": {"electrons_per_atom": 2.2, "centre_eV": -3.05, "lower_mark_eV": -6.7, "upper_mark_eV": -0.5}}, "states_at_the_fermi_level_per_eV_per_atom": 0.43, "mean_states_per_eV_per_atom_in_ranges_from_the_fermi_level": {"−1.5 to 0 eV": 0.48, "−0.3 to 0 eV": 0.4, "0 to 0.3 eV": 0.45, "0 to 1.5 eV": 0.64}, "shares_at_the_fermi_level_percent": {"Sc 3d": 42, "In 5p": 29, "Pd 4d": 11, "In 5s": 4, "the rest": 14}, "states_at_the_fermi_level_per_eV_per_atom_of_its_element": {"Sc 3d": 0.67, "Pd 4d": 0.13, "In 5s": 0.044, "In 5p": 0.34}}, "structure": {"cell": {"a": 3.387, "b": 7.871, "c": 16.245}, "sites": [["Sc", "2a", 0, 0, 0], ["Sc", "4j", 0.5, 0, 0.3982], ["Pd", "4h", 0, 0.1946, 0.5], ["Pd", "4i", 0, 0, 0.2551], ["In", "8l", 0, 0.3082, 0.3397]], "relaxed_in": "r²SCAN", "starting_structure": "a guess, made by putting other elements into a known structure and scaling its cell"}, "ground_state": {"method": "r²SCAN", "program": "our DFT code", "energy_above_hull_meV_per_atom": 96, "magnetic_order": "none"}, "notes_on_the_results": {"notes": ["Within 1.5 eV of the Fermi level the density of states, per eV and atom and averaged over about 0.1 eV, is highest (0.99) at +1.25 eV. Within 1.5 eV of the Fermi level it is lowest (0.37) at −0.15 eV.", "The remaining notes are on the crystal's structure and ground state.", "The crystal's relaxation moved far from the starting structure."]}, "run_times": {"this_property": ["Our DFT code, r²SCAN single point with density of states (11 atoms, 11×11×11 k-mesh, 20×20×20 k-mesh for the density of states): 2.1 min on 16 vCPUs (AMD EPYC)."]}}